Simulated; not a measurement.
{"property": "wetting of a surface by a metal: the energies of its first pseudomorphic layers", "metal": "Ti", "substrate": "Al(100)", "series": ["Whole layers on Al(100), by the metal", "Whole layers of Ti, by the substrate"], "slab": "The slab was cut from the bulk crystal, and its lowest 2 atoms are held. Its cell has 9 atoms.", "method": "Plane-wave PAW DFT, with a dipole correction, a 17×17 k-mesh and 0.15 eV of Gaussian smearing, from which the energies are extrapolated to none. r²SCAN+rVV10 (cutoff 450 eV) chose the structures. PBEsol (420 eV), rev-vdW-DF2 (420 eV) and RPBE (420 eV) relaxed those again wherever they give a value, with no wider search. Each of these has its own lattice constant. In the DFT code each final energy had a search for lower electronic states with collinear spins, which doesn't try every magnetic order. There is no spin–orbit, zero-point or thermal term, and no vibrations were calculated. The free atom is in each method's lowest state, which needn't be the real atom's.", "search": "Each layer has one atom in the face's smallest cell. It was relaxed from each deep hollow of the best stack so far. Each method then relaxed the best again from a shifted start with no symmetry, while the other places may be saddles. The buried layer began as the first, with its atom and the substrate's top one swapped. The face's smallest cell allows nothing with a longer period, such as a slightly denser or looser layer, a dislocation, a ripple, or an alloy or antiferromagnetic order within a layer, any of which could lie lower. The clean face is unreconstructed too, which favours wetting where the real one reconstructs.", "definitions": "A layer's energy is the best stack's with it less the best without it, for each atom, over the unstrained bulk metal. If the first is negative, a whole layer is lower than large islands on this bare surface, so the metal wets it in equilibrium. If it's positive, this pseudomorphic layer alone doesn't wet.", "known_errors": "This method missed our own mark against measurements. In r²SCAN+rVV10 the first layer's sign gave the observed growth in 29 of 35 pairs, and wrongly said 'wets' in 1 and 'does not wet' in 5, while guessing that metals alone are wetted gets 29. Most of the latter misses are cobalt's. Real growth needn't be in equilibrium, and no nitride or carbide was among those pairs. On twelve of their own faces, metals' layers, which should be zero, were within 0.04 eV of it (about 1% of their cohesive energies). The smallest cell can hold a layer that isn't stable. Growing a stack layer by layer can miss a lower one. ", "layers'_energies_over_the_bulk_metal_eV": {"layer 1": {"r²SCAN+rVV10": 0.13, "PBEsol": 0.19, "rev-vdW-DF2": 0.24, "RPBE": 0.16}, "layer 2": {"r²SCAN+rVV10": -0.21, "PBEsol": -0.2, "rev-vdW-DF2": -0.2, "RPBE": -0.18}, "layer 3": {"r²SCAN+rVV10": 0.09, "PBEsol": 0.03, "rev-vdW-DF2": 0.03, "RPBE": 0.04}}, "agreement_on_the_sign": {"layer 1": "all 4 methods agree", "layer 2": "all 4 methods agree", "layer 3": "too close to tell, as a value is within 0.04 eV of zero"}, "first_layer's_change_of_the_surface_energy_J_per_m2": {"r²SCAN+rVV10": 0.27, "PBEsol": 0.38, "rev-vdW-DF2": 0.47, "RPBE": 0.3}, "first_layer's_binding_against_free_atoms_eV": {"r²SCAN+rVV10": 4.74, "PBEsol": 5.63, "rev-vdW-DF2": 5.14, "RPBE": 4.66}, "first_layer_buried_under_the_substrate's_top_layer_over_lying_on_it_eV": {"r²SCAN+rVV10": -0.9, "PBEsol": -0.89, "rev-vdW-DF2": -0.93, "RPBE": -0.81}, "free_atom's_unpaired_electrons": {"r²SCAN+rVV10": 4.0, "PBEsol": 4.0, "rev-vdW-DF2": 3.5, "RPBE": 3.7}, "bulk_metal_cohesive_energy_eV": {"r²SCAN+rVV10": 4.87, "PBEsol": 5.82, "rev-vdW-DF2": 5.38, "RPBE": 4.81}, "in_r²SCAN+rVV10": {"surface_cell_ang": [[2.821, 0.0], [0.0, 2.821]], "bulk_metal": "hcp, with a = 2.928 Å and c = 4.625 Å", "principal_strains_of_the_layers_percent": {"against fcc (100) at the same volume per atom": [-2.6, -2.6]}, "clean_slab": {"work_function_eV": 4.38}, "with 1 layer": {"neighbours_beneath_from_the_first_layer_up": ["4 Al at 2.76 Å, and straight above Al at a depth of 3.95 Å"], "Hirshfeld_moments_from_the_first_layer_up_muB": [1.02], "top_layer's_d_band_centre_within_-10_to_8_eV_of_the_Fermi_level_eV": 1.15, "work_function_eV": 4.3, "atoms_ang": ["Al 0.000 0.000 2.000", "Al 1.410 1.410 3.995", "Al 0.000 0.000 5.984", "Al 1.410 1.410 7.968", "Al 0.000 0.000 9.958", "Al 1.410 1.410 11.937", "Al 0.000 0.000 13.924", "Al 1.410 1.410 15.941", "Al 0.000 0.000 17.991", "Ti 1.410 1.410 19.893"]}, "with 2 layers": {"neighbours_beneath_from_the_first_layer_up": ["4 Al at 2.88 Å, and straight above Al at a depth of 4.09 Å", "4 Ti at 2.84 Å, and straight above Al at a depth of 4.10 Å"], "Hirshfeld_moments_from_the_first_layer_up_muB": [-0.56, 1.28], "top_layer's_d_band_centre_within_-10_to_8_eV_of_the_Fermi_level_eV": 1.23, "work_function_eV": 4.06, "atoms_ang": ["Al 0.000 0.000 2.000", "Al 1.410 1.410 3.995", "Al 0.000 0.000 5.982", "Al 1.410 1.410 7.963", "Al 0.000 0.000 9.950", "Al 1.410 1.410 11.925", "Al 0.000 0.000 13.909", "Al 1.410 1.410 15.914", "Al 0.000 0.000 17.927", "Ti 1.410 1.410 20.007", "Ti 2.821 2.821 22.031"]}, "with 3 layers": {"neighbours_beneath_from_the_first_layer_up": ["4 Al at 2.84 Å, and straight above Al at a depth of 4.03 Å", "4 Ti at 2.93 Å, and straight above Al at a depth of 4.16 Å", "4 Ti at 2.80 Å, and straight above Ti at a depth of 4.11 Å"], "Hirshfeld_moments_from_the_first_layer_up_muB": [0.12, -0.32, 0.88], "top_layer's_d_band_centre_within_-10_to_8_eV_of_the_Fermi_level_eV": 1.19, "work_function_eV": 4.11, "atoms_ang": ["Al 0.000 0.000 2.000", "Al 1.410 1.410 3.995", "Al 0.000 0.000 5.982", "Al 1.410 1.410 7.963", "Al 0.000 0.000 9.949", "Al 1.410 1.410 11.923", "Al 0.000 0.000 13.903", "Al 1.410 1.410 15.912", "Al 0.000 0.000 17.922", "Ti 1.410 1.410 19.942", "Ti 2.821 2.821 22.082", "Ti 4.232 4.232 24.053"]}, "with the buried layer": {"top_atoms_ang": ["Al 0.000 0.000 13.961", "Al 1.410 1.410 15.982", "Ti 0.000 0.000 17.992", "Al 1.410 1.410 19.874"]}}, "run_times": ["r²SCAN+rVV10 relaxation of a bulk metal in the DFT code, 2 runs (1 to 2 atoms): 7 to 12 s each on 8 vCPUs (AMD EPYC).", "r²SCAN+rVV10 relaxation of a clean slab (9 atoms): 28 s on 16 vCPUs (AMD EPYC).", "r²SCAN+rVV10 relaxation of whole layers, with the search for lower states, in the DFT code, 4 runs (10 to 12 atoms): 47 to 169 s each on 8 vCPUs (AMD EPYC).", "r²SCAN+rVV10 relaxation of whole layers from a shifted start, with no symmetry, in the DFT code, 8 runs (10 to 12 atoms): 42 to 196 s each on 8 vCPUs (AMD EPYC).", "PBEsol relaxation of a bulk metal in the DFT code, 2 runs (1 to 2 atoms): 5 to 9 s each on 8 vCPUs (AMD EPYC).", "PBEsol relaxation of a clean slab (9 atoms): 7 s on 16 vCPUs (AMD EPYC).", "PBEsol relaxation of whole layers, with the search for lower states, in the DFT code, 4 runs (10 to 12 atoms): 26 to 83 s each on 8 vCPUs (AMD EPYC).", "PBEsol relaxation of whole layers from a shifted start, with no symmetry, in the DFT code, 4 runs (10 to 12 atoms): 22 to 100 s each on 8 vCPUs (AMD EPYC).", "rev-vdW-DF2 relaxation of a bulk metal in the DFT code, 2 runs (1 to 2 atoms): 6 to 9 s each on 8 vCPUs (AMD EPYC).", "rev-vdW-DF2 relaxation of a clean slab (9 atoms): 8 s on 16 vCPUs (AMD EPYC).", "rev-vdW-DF2 relaxation of whole layers, with the search for lower states, in the DFT code, 4 runs (10 to 12 atoms): 35 to 74 s each on 8 vCPUs (AMD EPYC).", "rev-vdW-DF2 relaxation of whole layers from a shifted start, with no symmetry, in the DFT code, 4 runs (10 to 12 atoms): 25 to 174 s each on 8 vCPUs (AMD EPYC).", "RPBE relaxation of a bulk metal in the DFT code, 2 runs (1 to 2 atoms): 6 to 9 s each on 8 vCPUs (AMD EPYC).", "RPBE relaxation of a clean slab (9 atoms): 6 s on 16 vCPUs (AMD EPYC).", "RPBE relaxation of whole layers, with the search for lower states, in the DFT code, 4 runs (10 to 12 atoms): 27 to 83 s each on 8 vCPUs (AMD EPYC).", "RPBE relaxation of whole layers from a shifted start, with no symmetry, in the DFT code, 4 runs (10 to 12 atoms): 28 to 88 s each on 8 vCPUs (AMD EPYC).", "r²SCAN+rVV10 single point of a clean slab, with the search for lower states, in the DFT code (9 atoms): 28 s on 16 vCPUs (AMD EPYC).", "r²SCAN+rVV10 states of a free atom in the DFT code (1 atoms): 146 s on 8 vCPUs (AMD EPYC).", "PBEsol single point of a clean slab, with the search for lower states, in the DFT code (9 atoms): 17 s on 16 vCPUs (AMD EPYC).", "PBEsol states of a free atom in the DFT code (1 atoms): 24 s on 8 vCPUs (AMD EPYC).", "rev-vdW-DF2 single point of a clean slab, with the search for lower states, in the DFT code (9 atoms): 21 s on 16 vCPUs (AMD EPYC).", "rev-vdW-DF2 states of a free atom in the DFT code (1 atoms): 72 s on 8 vCPUs (AMD EPYC).", "RPBE single point of a clean slab, with the search for lower states, in the DFT code (9 atoms): 20 s on 16 vCPUs (AMD EPYC).", "RPBE states of a free atom in the DFT code (1 atoms): 65 s on 8 vCPUs (AMD EPYC)."]}